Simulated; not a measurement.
{"series": "Clusters of 4 atoms on bare monoclinic ZrO₂(-111)", "what_changes": "the metal", "about": "These values are gathered from the members' own records, and the series may have further members that aren't given here. A pair of members is compared in the methods that have both. The methods disagree on it if two put it in opposite orders, each by more than any stated margin, and it's otherwise too close to tell if one is within that margin. Signs are counted likewise. A percentage is null where the mean size is within the margin. Agreement between methods doesn't show that they're right.", "quantities": [{"quantity": "heaped less flat, for the whole cluster (positive if flat is lower), in eV", "methods_and_checks": ["Slab DFT in our DFT code, on the lowest flat and heaped clusters that a search with learned potentials and DFT found. Each semilocal method relaxed those, and any hybrid's or VASP's values are single points. A positive binding is a gain. One that breaks or much stretches a bond of the slab counts as reacted, and is used only where no other was found, or where most clusters react. A cluster is heaped if an atom sits on top of others, or stands over 1.2 Å above one and clearly further from the slab, so an upright one counts. Any other is called flat, and can be tilted, puckered or even three-dimensional. Either may be a saddle. This method missed our own marks against measurements. In r²SCAN+rVV10, dimers' binding on metals had a median error of 47% (0.09 eV; always guessing the measured median gives 34%), too strong in 6 of 14, with the right sign in 10 of 11 changes over 0.1 eV. Lone atoms' binding, nearly all on metals, had a median error of 26% (0.53 eV; always guessing the measured median gives 15%), too strong in 21 of 26, with the right sign in 48 of 62 changes over 0.1 eV. Whether the flat cluster of six is the lower gave the observed wetting in 50 of 59 pairs, and wrongly said 'wets' in 9 and 'does not wet' in 0, while guessing that metals alone are wetted gets 50. No nitride, silica or passivated face was among these. The search can miss a form's lowest cluster, and the slab, its mesh or a sheet's cell can be too small. A search of twice the effort from another seed, on 25 random pairs whose surface mostly stays intact, ended over 0.1 eV lower for 8 of 129 structures and as much higher for 1 (by at most 1.2 eV, or 11% of that one's binding against free atoms). It found 6 forms that the first hadn't, and missed 3. With a denser mesh (and a metal one layer thicker) or a wider sheet, the binding per atom of 12 clusters of four against free atoms moved by at most 0.09 eV (2%). Heaped less flat moved by at most 0.11 eV (10% of its mean size), but for one case whose new search missed the lowest heap, by 2.0 eV."], "members": [{"member": "Co", "note": "Its own record lists doubts.", "r²SCAN+rVV10": 0.17, "PBEsol": -0.26, "rev-vdW-DF2": -0.3, "HSE06+D3(BJ)": 0.54}, {"member": "Cu", "r²SCAN+rVV10": 0.59, "PBEsol": 0.56, "rev-vdW-DF2": 0.3, "HSE06+D3(BJ)": 0.34}, {"member": "Ir", "note": "Its own record lists doubts.", "r²SCAN+rVV10": -0.27, "PBEsol": -0.64, "rev-vdW-DF2": -0.3, "HSE06+D3(BJ)": -0.59}, {"member": "Mo", "note": "Its own record lists doubts.", "r²SCAN+rVV10": 0.17, "PBEsol": 0.29, "rev-vdW-DF2": 0.18, "HSE06+D3(BJ)": 0.34}, {"member": "Rh", "note": "Its own record lists doubts.", "r²SCAN+rVV10": -0.49, "PBEsol": -0.85, "rev-vdW-DF2": -0.67, "HSE06+D3(BJ)": -0.65}, {"member": "Ru", "note": "Its own record lists doubts.", "r²SCAN+rVV10": 0.13, "PBEsol": -0.11, "rev-vdW-DF2": 0.12, "HSE06+D3(BJ)": 0.19}, {"member": "W", "note": "Its own record lists doubts.", "r²SCAN+rVV10": 0.18, "PBEsol": 0.03, "rev-vdW-DF2": 0.07, "HSE06+D3(BJ)": 0.32}], "agreement": {"margin": 0.05, "all methods": {"on_each_member's_sign": {"agree": 4, "disagree": 2, "too_close_to_tell": 1}, "on_each_pair's_order": {"agree": 11, "disagree": 4, "too_close_to_tell": 6}}, "PBEsol against r²SCAN+rVV10": {"on_each_member's_sign": {"agree": 4, "disagree": 2, "too_close_to_tell": 1}, "on_each_pair's_order": {"agree": 15, "disagree": 0, "too_close_to_tell": 6}, "mean_difference": -0.209, "mean_absolute_difference_as_percent_of_the_mean_size": 85.0, "mean_absolute_difference_in_changes_between_members_as_percent_of_their_mean_size": 60.8}, "rev-vdW-DF2 against r²SCAN+rVV10": {"on_each_member's_sign": {"agree": 6, "disagree": 1}, "on_each_pair's_order": {"agree": 14, "disagree": 0, "too_close_to_tell": 7}, "mean_difference": -0.154, "mean_absolute_difference_as_percent_of_the_mean_size": 55.0, "mean_absolute_difference_in_changes_between_members_as_percent_of_their_mean_size": 51.4}, "HSE06+D3(BJ) against r²SCAN+rVV10": {"on_each_member's_sign": {"agree": 7, "disagree": 0}, "on_each_pair's_order": {"agree": 12, "disagree": 1, "too_close_to_tell": 8}, "mean_difference": 0.00143, "mean_absolute_difference_as_percent_of_the_mean_size": 73.5, "mean_absolute_difference_in_changes_between_members_as_percent_of_their_mean_size": 76.8}}}, {"quantity": "binding per atom, against lone adatoms, in eV", "methods_and_checks": ["Slab DFT in our DFT code, on the lowest flat and heaped clusters that a search with learned potentials and DFT found. Each semilocal method relaxed those, and any hybrid's or VASP's values are single points. A positive binding is a gain. One that breaks or much stretches a bond of the slab counts as reacted, and is used only where no other was found, or where most clusters react. A cluster is heaped if an atom sits on top of others, or stands over 1.2 Å above one and clearly further from the slab, so an upright one counts. Any other is called flat, and can be tilted, puckered or even three-dimensional. Either may be a saddle. This method missed our own marks against measurements. In r²SCAN+rVV10, dimers' binding on metals had a median error of 47% (0.09 eV; always guessing the measured median gives 34%), too strong in 6 of 14, with the right sign in 10 of 11 changes over 0.1 eV. Lone atoms' binding, nearly all on metals, had a median error of 26% (0.53 eV; always guessing the measured median gives 15%), too strong in 21 of 26, with the right sign in 48 of 62 changes over 0.1 eV. Whether the flat cluster of six is the lower gave the observed wetting in 50 of 59 pairs, and wrongly said 'wets' in 9 and 'does not wet' in 0, while guessing that metals alone are wetted gets 50. No nitride, silica or passivated face was among these. The search can miss a form's lowest cluster, and the slab, its mesh or a sheet's cell can be too small. A search of twice the effort from another seed, on 25 random pairs whose surface mostly stays intact, ended over 0.1 eV lower for 8 of 129 structures and as much higher for 1 (by at most 1.2 eV, or 11% of that one's binding against free atoms). It found 6 forms that the first hadn't, and missed 3. With a denser mesh (and a metal one layer thicker) or a wider sheet, the binding per atom of 12 clusters of four against free atoms moved by at most 0.09 eV (2%). Heaped less flat moved by at most 0.11 eV (10% of its mean size), but for one case whose new search missed the lowest heap, by 2.0 eV."], "members": [{"member": "Co", "note": "Its own record lists doubts.", "r²SCAN+rVV10": 1.01, "PBEsol": 1.64, "rev-vdW-DF2": 1.48, "HSE06+D3(BJ)": 0.8}, {"member": "Cu", "r²SCAN+rVV10": 1.11, "PBEsol": 1.24, "rev-vdW-DF2": 1.11, "HSE06+D3(BJ)": 1.03}, {"member": "Ir", "note": "Its own record lists doubts.", "r²SCAN+rVV10": 1.82, "PBEsol": 1.91, "rev-vdW-DF2": 1.88, "HSE06+D3(BJ)": 1.74}, {"member": "Mo", "note": "Its own record lists doubts.", "r²SCAN+rVV10": 2.17, "PBEsol": 2.45, "rev-vdW-DF2": 2.4, "HSE06+D3(BJ)": 2.06}, {"member": "Rh", "note": "Its own record lists doubts.", "r²SCAN+rVV10": 1.01, "PBEsol": 1.21, "rev-vdW-DF2": 1.12, "HSE06+D3(BJ)": 0.81}, {"member": "Ru", "note": "Its own record lists doubts.", "r²SCAN+rVV10": 1.35, "PBEsol": 1.29, "rev-vdW-DF2": 1.32, "HSE06+D3(BJ)": 1.23}, {"member": "W", "note": "Its own record lists doubts.", "r²SCAN+rVV10": 2.69, "PBEsol": 2.57, "rev-vdW-DF2": 2.62, "HSE06+D3(BJ)": 2.61}], "agreement": {"margin": 0.04, "all methods": {"on_each_member's_sign": {"agree": 7, "disagree": 0}, "on_each_pair's_order": {"agree": 17, "disagree": 2, "too_close_to_tell": 2}}, "PBEsol against r²SCAN+rVV10": {"on_each_member's_sign": {"agree": 7, "disagree": 0}, "on_each_pair's_order": {"agree": 17, "disagree": 2, "too_close_to_tell": 2}, "mean_difference": 0.164, "mean_absolute_difference_as_percent_of_the_mean_size": 13.5, "mean_absolute_difference_in_changes_between_members_as_percent_of_their_mean_size": 37.7}, "rev-vdW-DF2 against r²SCAN+rVV10": {"on_each_member's_sign": {"agree": 7, "disagree": 0}, "on_each_pair's_order": {"agree": 17, "disagree": 2, "too_close_to_tell": 2}, "mean_difference": 0.11, "mean_absolute_difference_as_percent_of_the_mean_size": 8.7, "mean_absolute_difference_in_changes_between_members_as_percent_of_their_mean_size": 27.9}, "HSE06+D3(BJ) against r²SCAN+rVV10": {"on_each_member's_sign": {"agree": 7, "disagree": 0}, "on_each_pair's_order": {"agree": 20, "disagree": 0, "too_close_to_tell": 1}, "mean_difference": -0.126, "mean_absolute_difference_as_percent_of_the_mean_size": 7.9, "mean_absolute_difference_in_changes_between_members_as_percent_of_their_mean_size": 8.3}}}, {"quantity": "energy per atom over the bulk metal, in eV", "methods_and_checks": ["Slab DFT in our DFT code, on the lowest flat and heaped clusters that a search with learned potentials and DFT found. Each semilocal method relaxed those, and any hybrid's or VASP's values are single points. A positive binding is a gain. One that breaks or much stretches a bond of the slab counts as reacted, and is used only where no other was found, or where most clusters react. A cluster is heaped if an atom sits on top of others, or stands over 1.2 Å above one and clearly further from the slab, so an upright one counts. Any other is called flat, and can be tilted, puckered or even three-dimensional. Either may be a saddle. This method missed our own marks against measurements. In r²SCAN+rVV10, dimers' binding on metals had a median error of 47% (0.09 eV; always guessing the measured median gives 34%), too strong in 6 of 14, with the right sign in 10 of 11 changes over 0.1 eV. Lone atoms' binding, nearly all on metals, had a median error of 26% (0.53 eV; always guessing the measured median gives 15%), too strong in 21 of 26, with the right sign in 48 of 62 changes over 0.1 eV. Whether the flat cluster of six is the lower gave the observed wetting in 50 of 59 pairs, and wrongly said 'wets' in 9 and 'does not wet' in 0, while guessing that metals alone are wetted gets 50. No nitride, silica or passivated face was among these. The search can miss a form's lowest cluster, and the slab, its mesh or a sheet's cell can be too small. A search of twice the effort from another seed, on 25 random pairs whose surface mostly stays intact, ended over 0.1 eV lower for 8 of 129 structures and as much higher for 1 (by at most 1.2 eV, or 11% of that one's binding against free atoms). It found 6 forms that the first hadn't, and missed 3. With a denser mesh (and a metal one layer thicker) or a wider sheet, the binding per atom of 12 clusters of four against free atoms moved by at most 0.09 eV (2%). Heaped less flat moved by at most 0.11 eV (10% of its mean size), but for one case whose new search missed the lowest heap, by 2.0 eV."], "members": [{"member": "Co", "note": "Its own record lists doubts.", "r²SCAN+rVV10": 1.82, "PBEsol": 2.06, "rev-vdW-DF2": 1.9}, {"member": "Cu", "r²SCAN+rVV10": 1.39, "PBEsol": 1.39, "rev-vdW-DF2": 1.24}, {"member": "Ir", "note": "Its own record lists doubts.", "r²SCAN+rVV10": 2.65, "PBEsol": 2.67, "rev-vdW-DF2": 2.55}, {"member": "Mo", "note": "Its own record lists doubts.", "r²SCAN+rVV10": 2.54, "PBEsol": 2.53, "rev-vdW-DF2": 2.44}, {"member": "Rh", "note": "Its own record lists doubts.", "r²SCAN+rVV10": 2.07, "PBEsol": 2.18, "rev-vdW-DF2": 2.05}, {"member": "Ru", "note": "Its own record lists doubts.", "r²SCAN+rVV10": 2.67, "PBEsol": 2.86, "rev-vdW-DF2": 2.7}, {"member": "W", "note": "Its own record lists doubts.", "r²SCAN+rVV10": 3.22, "PBEsol": 3.18, "rev-vdW-DF2": 3.02}], "agreement": {"margin": 0.04, "all methods": {"on_each_member's_sign": {"agree": 7, "disagree": 0}, "on_each_pair's_order": {"agree": 20, "disagree": 0, "too_close_to_tell": 1}}, "PBEsol against r²SCAN+rVV10": {"on_each_member's_sign": {"agree": 7, "disagree": 0}, "on_each_pair's_order": {"agree": 20, "disagree": 0, "too_close_to_tell": 1}, "mean_difference": 0.0729, "mean_absolute_difference_as_percent_of_the_mean_size": 3.7, "mean_absolute_difference_in_changes_between_members_as_percent_of_their_mean_size": 17.4}, "rev-vdW-DF2 against r²SCAN+rVV10": {"on_each_member's_sign": {"agree": 7, "disagree": 0}, "on_each_pair's_order": {"agree": 20, "disagree": 0, "too_close_to_tell": 1}, "mean_difference": -0.0657, "mean_absolute_difference_as_percent_of_the_mean_size": 4.2, "mean_absolute_difference_in_changes_between_members_as_percent_of_their_mean_size": 16.5}}}]}